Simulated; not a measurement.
{"material": "R-3m SnSb₂Te₄(0001) on Fm-3m K₂O(111)", "family": "junctions of semiconductors and insulators", "design": {"substrate": "K2O", "film": "SnSb2Te4", "fit": 1}, "method": "One abrupt interface between two stoichiometric slabs in vacuum, at 0 K, with the film strained to the substrate. Indices are on the axes of each space group's standard setting. Each crystal was relaxed beforehand in r²SCAN+rVV10 in VASP. The learned potential PET-MAD ranked its faces and endings, and with D3 chose the arrangement, and but for magnetic metals and some other magnets set the film's thinning and inner displacements and each slab's far face, which DFT holds as they are. r²SCAN+rVV10 in our DFT code (PAW, 480 eV, dipole correction) relaxed up to 6 Å on each side of the interface, and the same atoms of each slab alone, for up to three pairs of endings. The values are those of the pair with the highest work of separation less the cost of its two cuts, which is the potential's less what the bare slabs gain in DFT. Band edges are those of the unstrained bulk crystals in HSE06, plus any spin–orbit shift from r²SCAN in VASP, lined up by the atoms' potentials in each slab's middle, and followed to the interface along any field there.", "check_against_measurements": {"summary": "The valence offsets were compared with published measurements on 103 pairs, whatever face was measured, and the conduction offsets on 40, many of them derived from measured gaps. They were 0.91 and 0.93 eV off (root mean square). Half of the valence offsets were within 0.38 eV, but 19 missed by over 1 eV, and the worst by 3.9 eV. Sorted afterwards, those with a face that is said to be made neutral by a partly filled plane, or with a warning of a field, did no better than predicting no change, and those with a gap of over 6 eV were about 1.2 eV off. The work and the dipole are unchecked. About a fifth of the library was added after this comparison: most of its magnets, ordered alloys and semimetals, every crystal of over 24 atoms, and those with Pr, Nd or a noble gas.", "properties": {"valence offset": {"bar": "missed, with a mean error in a change of 0.92 eV, against a bar of 0.35 and 1.76 for predicting no change", "least_change_taken_as_resolved": "0.95 eV"}, "conduction offset": {"bar": "missed, with a mean error in a change of 0.70 eV, against a bar of 0.35 and 1.42 for predicting no change", "least_change_taken_as_resolved": "0.95 eV"}}}, "known_limit": "Our DFT code often warns that a k-mesh, which is shifted off Γ, lacks the crystal's symmetry. For 107 bulk crystals with that warning, the HSE06 gaps were within 0.1 eV of VASP's. Its effect on the slabs is untested.", "warnings": ["Spin–orbit coupling may close or invert SnSb₂Te₄'s gap, which these edges don't allow for, so they may be out by a few tenths of an eV.", "Nothing tests how far the two crystals would react in time, or whether this interface could be grown. Other faces, endings or oxygen contents can give very different values."], "caution": "Some of these results are doubtful; see the notes after them.", "substrate": {"formula": "K2O", "space_group": "Fm-3m", "lattice_lengths_A": [6.331, 6.331, 6.331], "face": "(111)", "cells_in_the_ending": 1, "outer_planes_before_relaxing": "K, O at 0.9 Å, K at 1.8 Å", "on_the_relaxed_bare_face": "each element's outermost atom lies at a depth of 0.0 Å for K and 1.0 Å for O", "hse06_gap_eV": 3.22, "r2scan_rvv10_gap_without_spin_orbit_coupling_eV": 2.21, "spin_orbit_coupling_included": false, "bare_ionisation_energy_eV": 2.76, "bare_electron_affinity_eV": -0.46}, "film": {"formula": "SnSb2Te4", "space_group": "R-3m", "lattice_lengths_A": [4.333, 4.333, 42.31], "face": "(0001)", "cells_in_the_ending": 1, "outer_planes_before_relaxing": "Te, Sb at 1.7 Å", "on_the_relaxed_bare_face": "each element's outermost atom lies at a depth of 0.0 Å for Te, 1.6 Å for Sb and 5.3 Å for Sn", "note": "The lattice lengths are the unstrained crystal's, and the bare levels the strained film's.", "hse06_gap_eV": 0.22, "r2scan_rvv10_gap_without_spin_orbit_coupling_eV": 0.43, "spin_orbit_coupling_included": true, "bare_ionisation_energy_eV": 4.96, "bare_electron_affinity_eV": 4.74}, "fit": "1 cell of SnSb₂Te₄(0001) on 1 of K₂O(111), with [11-20] along [10-1], in 17.4 Å² and 29 atoms; the film is strained by +3.3% and +3.3% in the plane and −4.5% along its normal", "values": {"valence_offset_eV": 0.45, "conduction_offset_eV": -2.55, "work_of_separation_J_per_m2": 0.47, "shortest_distance_across_A": 3.71, "interface_dipole_eV": 2.65, "alignment": "straddling (type I), with the lower conduction edge in SnSb₂Te₄ and the higher valence edge in SnSb₂Te₄"}, "standard_errors": {}, "definitions": {"valence_offset_eV": "The film's valence edge less the substrate's.", "conduction_offset_eV": "The film's conduction edge less the substrate's.", "work_of_separation_J_per_m2": "The energy to part the interface into two relaxed slabs, with the film still strained.", "shortest_distance_across_A": "The shortest distance between an atom of the substrate and one of the film.", "interface_dipole_eV": "How far joining raises the film's levels against the substrate's, from where a common vacuum level puts them."}, "search": ["the learned potential PET-MAD, with D3's dispersion, relaxed 32 placings, and has a work of separation of 0.67 J/m² for this one", "K₂O ends, before relaxing and in one cell of its face, in K, O at 0.9 Å, K at 1.8 Å", "SnSb₂Te₄ ends, before relaxing and in one cell of its face, in Te, Sb at 1.7 Å"], "other_endings": [], "bonding": "shortest distance across 3.71 Å (Te–K, the film's atom first); contacts within 1.17 times their covalent radii and 0.7 Å of both atoms' shortest: Te–K 17.3 per nm² at 3.71–3.73 Å", "structure": {"cell_A": [[4.477, 0.0, 0.0], [-2.239, 3.877, 0.0], [0.0, 0.0, 57.6]], "symbols": "K O K K O K K O K K O K K O K Te Sb Te Sn Te Sb Te Te Sb Te Sn Te Sb Te", "substrate_atoms": 15, "positions_from_the_learned_potential_A": [[2.24, 1.28, 7.04], [0.0, 2.58, 8.09], [-2.24, 3.87, 9.0], [-0.0, 2.58, 10.82], [-2.24, 3.87, 11.73], [2.24, 1.29, 12.63], [-0.0, 0.0, 14.46], [2.24, 1.29, 15.37], [0.0, 2.58, 16.29], [2.24, 1.29, 18.11], [-0.0, 2.59, 18.95], [0.0, 0.0, 19.94], [0.0, 2.6, 21.82], [-0.0, 0.0, 22.55], [2.25, 1.31, 23.75], [0.01, 0.02, 50.56], [0.01, 2.61, 48.97], [2.24, 1.31, 47.04], [0.01, 0.02, 45.24], [0.01, 2.6, 43.45], [2.25, 1.31, 41.53], [0.01, 0.01, 39.95], [0.01, 2.6, 37.07], [2.24, 1.31, 35.49], [0.01, 0.02, 33.58], [0.01, 2.6, 31.78], [2.24, 1.31, 29.94], [0.01, 0.02, 28.08], [0.01, 2.6, 26.46]], "relaxed_positions_A": [[2.24, 1.28, 7.04], [0.0, 2.58, 8.09], [-2.24, 3.87, 9.0], [-0.0, 2.58, 10.82], [-2.24, 3.87, 11.73], [2.24, 1.29, 12.63], [0.0, 0.0, 14.46], [2.24, 1.29, 15.37], [0.0, 2.58, 16.29], [2.24, 1.29, 18.11], [0.0, 2.59, 18.99], [0.0, 0.0, 19.93], [0.0, 2.59, 21.82], [0.0, 0.01, 22.57], [2.24, 1.3, 23.77], [0.0, 0.02, 50.58], [0.01, 2.61, 48.99], [2.24, 1.31, 47.06], [0.0, 0.02, 45.26], [0.0, 2.6, 43.46], [2.24, 1.31, 41.55], [0.01, 0.01, 39.97], [0.0, 2.6, 37.09], [2.24, 1.31, 35.51], [0.0, 0.02, 33.59], [0.0, 2.6, 31.8], [2.27, 1.3, 29.92], [-0.04, 0.04, 28.08], [0.03, 2.59, 26.45]], "largest_force_eV_per_A": 0.013}, "notes_on_the_results": {"warnings": ["Alone, the slab of K₂O has states deep in its gap, as a face that isn't fully reconstructed does. Its bare levels, the dipole and the work may therefore be far from a real surface's, and so may the line-up where the crystals hardly bond.", "The joined cell has next to no gap in r²SCAN, so the offsets depend on how the states there are filled."]}, "run_times": ["structure search with the learned potential PET-MAD and D3 (29 atoms): 105 s on 16 vCPUs (AMD EPYC).", "r²SCAN+rVV10 potentials and edges of a bulk crystal in our DFT code, 2 runs (3 to 7 atoms): 6 to 8 s each on 16 vCPUs (AMD EPYC).", "HSE06 band edges of a bulk crystal in our DFT code, 2 runs (3 to 7 atoms): 5 to 11 s each on 16 vCPUs (AMD EPYC).", "r²SCAN+rVV10 relaxation of a slab in our DFT code, 3 runs (14 to 29 atoms): 17 to 83 s each on 16 vCPUs (AMD EPYC, Intel Xeon).", "r²SCAN+rVV10 single point of a slab in our DFT code, 3 runs (14 to 29 atoms): 13 to 67 s each on 16 vCPUs (AMD EPYC, Intel Xeon)."]}